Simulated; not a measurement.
{"title": "Electromigration barriers: the Al interstitial in Al3Ir", "crystal": {"formula": "Al3Ir", "structure": "space group P6_3/mmc", "space group": "P6_3/mmc (194)", "r²SCAN conventional cell's edges in Å, and its angles": [4.272, 4.272, 7.746, 90.0, 90.0, 120.0]}, "method": "Plane-wave PAW DFT in our DFT code, in a periodic cell of 192 sites, at the perfect crystal's lattice at 0 K, with no spin–orbit coupling or zero-point energy. The learned potential PET-MAD proposed the starting structures, and gives none of the values. Structures and vibrations are r²SCAN's, without spin, with 0.25 eV of Gaussian smearing and k-points about 0.25 Å⁻¹ apart. Energies are single points on an interpolated mesh that is three times as fine, extrapolated from 0.15 eV of smearing to none, each with a search for lower electronic and magnetic states at 0.41 Å⁻¹. PBEsol and RPBE take those structures, scaled to their own volumes of the crystal. The smooth cutoff's middle is 570 eV in r²SCAN and 360 eV in the others. Each energy is corrected to zero pressure, by r²SCAN's stress and bulk modulus. In our usual cell, of 144 sites, the defect came too near its own image, so the whole search was repeated in this wider one. Forms or routes that had seemed lower in a narrower cell were then tried in this one by DFT, where they fitted, which gave nothing lower by over 0.03 eV (in runs that aren't listed here). The runs below include every cell's, and our tests of size began from the usual cells. The chemical potentials come from a bulk cell of 144 sites, with this defect's own free energy taken from the wider one. The vibrations of form 2 were run separately, in 29 minutes on an H100, and aren't among its listed runs.", "lab_check": "This method missed its lab check. The main method differed from the measured values of 12 energies of vacancies' formation and migration by 12% on average; 5 elements' activation energies of self-diffusion by 3% on average; 5 elements' diffusion coefficients at high temperatures by a factor of 6.9 on average (all too low); 7 tracers' activation energies in compounds by 27% on average (5 too high); and 4 tracers' diffusion coefficients in compounds by a factor of 110 on average (all too low). Those are in Al, Co, Cu, Mo, MoSi2, Ni2Si, Ni3Al, NiAl, TiAl and W, and we found no firm value for Ru, Rh or Ir. Only the compounds' tracers were outside our limits. Compounds were taken as exactly stoichiometric, though a slight excess of one element can move their energies by more than these misses.", "our_tests": "In r²SCAN, in five or six crystals of high symmetry, cells of over twice the size moved 24 single defects' formation energies by 2% on average (0.13 eV at most), and 10 vacancies' barriers by 2% (0.08 eV). One of those cells' 9 searches for an interstitial missed its lowest form, by 0.2 eV. Denser k-points moved such energies by under 1% on average, and prefactors by up to threefold. A second search, on another potential, repeated 20 of 20 defects' barriers, and VASP's single points differed on 13 by under 1% on average (0.04 eV at most). A search can still miss a lower form or route. ", "about": "As this defect travels it carries 1 Al atom with it. A migration barrier is the highest saddle of the lowest route found on which the defect advances without end, over the lowest form that has the same atoms, which needn't lie on that route. How much it carries depends on its number too, so the activation energy adds its formation energy, with atoms taken from or given to the bulk. That is an effective energy at 300 °C, with the chemical potentials that the bulk's single defects set at the exact composition. Rates are from classical harmonic transition-state theory, with the forms in equilibrium with each other, and are poor for barriers under about 0.15 eV. All methods use r²SCAN's vibrations of all the free atoms, in which any mode under 1.0 THz counts as that, but for a saddle's unstable one. Diffusion is that of a walk on the listed hops. A hop with no prefactor of its own takes that of r²SCAN's limiting one, and a form with no vibrations of its own takes the entropy of r²SCAN's lowest. The walk's count of parallel paths can be threefold off. The temperatures stand for a working chip, an accelerated test and the hottest step in making its wiring, at zero pressure. The current's force isn't calculated here. Lengths are in Å, volumes in Å³, charges in e and moments in μB. Directions have three indices. Bader charges are rough, and are left out where the program found their basins unstable.", "search": {"about": "The potential tried the extra atom's hops, alone and in exchange with a neighbour. The defect could have at most two further misplaced atoms or empty sites, within about 5 Å. It sought no saddle over 7 eV. r²SCAN screened the likely hops by single points, and refined the lowest routes by climbing-image elastic bands.", "on the potential": {"forms": 10, "elastic bands": 272}, "in r²SCAN": {"single points": 25, "relaxations": 10, "elastic bands": 11}}, "supercell": [[12.8153, -7.3989, 0.0], [0.0, 14.7978, 0.0], [0.0, 0.0, 15.4911]], "perfect crystal, in r²SCAN": {"Al": {"mean Bader charge": 1.98, "mean Bader volume": 6.33}, "Ir": {"mean Bader charge": -5.96, "mean Bader volume": 42.2}}, "forms, with energies over each method's lowest": [{"form": 1, "energy, eV": {"r²SCAN": 0.0, "PBEsol": 0.0, "RPBE": 0.0}, "in r²SCAN": {"parts": [{"part": "Al interstitial", "neighbours": {"Al": "1 at 2.41, 1 at 2.50, 1 at 2.57, 3 at 2.61, 1 at 2.97", "Ir": "1 at 2.57, 1 at 2.62, 1 at 2.78"}}], "dumbbell": "Al and Al share Al's site, 2.41 Å apart along about ⟨010⟩.", "other atoms far off any site, with that distance": [["Al", 1.34], ["Al", 0.95], ["Al", 0.95], ["Al", 0.93], ["Al", 0.86], ["Al", 0.86], ["Al", 0.84], ["Al", 0.78], ["Al", 0.78], ["Al", 0.78], ["Al", 0.78], ["Al", 0.75], ["Al", 0.66]], "structure": {"elements, in order": "Al145Ir48", "positions": [[0.0363, -0.0412, 2.1655], [0.0429, -0.0756, 6.6615], [0.1196, 1.1421, 4.3627], [2.084, 1.0573, 0.7256], [2.2224, 2.1779, 3.3193], [0.1797, 2.57, 6.9689], [-0.0013, -0.0074, 9.4524], [-0.0037, -0.0045, 13.5973], [0.0151, 2.475, 12.2682], [2.0984, 1.1327, 8.3377], [2.0989, 1.2506, 10.9718], [0.0794, 2.5121, 14.9068], [6.3329, -3.7405, 2.0687], [6.5355, -3.7724, 5.7718], [6.3396, -1.2847, 4.4942], [8.5615, -2.5678, 0.5754], [8.4395, -2.2808, 3.1654], [6.5029, -1.2195, 7.1099], [6.4065, -3.693, 9.7064], [6.4284, -3.7024, 13.583], [6.4055, -1.2681, 12.2251], [8.5887, -2.5392, 8.3018], [8.5889, -2.4696, 10.9436], [6.4276, -1.2112, 14.875], [4.1858, -0.0011, 2.0605], [4.2947, -0.093, 5.7923], [4.4579, 2.3584, 4.5628], [6.3187, 1.3089, 0.6075], [6.4913, 1.1861, 3.23], [4.1548, 2.4946, 7.1524], [4.2752, 0.0126, 9.6932], [4.2879, -0.002, 13.5743], [4.2475, 2.4646, 12.2809], [6.3844, 1.2657, 8.3481], [6.4136, 1.2171, 10.9961], [4.1665, 2.5203, 14.9274], [2.1906, 3.7311, 1.097], [2.141, 3.7024, 5.4926], [2.1356, 6.3809, 4.5628], [4.4595, 5.041, 0.7118], [3.7048, 4.6052, 3.3336], [2.1019, 6.0503, 7.1524], [2.1541, 3.71, 9.6135], [2.1328, 3.6977, 13.7422], [2.1223, 6.1455, 12.2808], [4.3296, 4.9661, 8.3888], [4.2486, 4.9192, 11.0255], [2.1299, 6.0476, 14.9273], [-0.0439, 7.325, 2.0604], [-0.0691, 7.4652, 5.7922], [-0.0786, 9.8321, 4.4942], [2.1571, 8.5172, 0.6074], [2.137, 8.7279, 3.23], [0.0595, 9.9407, 7.1099], [0.0127, 7.3956, 9.6931], [0.0063, 7.4138, 13.5742], [-0.0313, 9.8808, 12.225], [2.1525, 8.5956, 8.3481], [2.125, 8.6452, 10.9961], [0.0289, 9.8715, 14.8749], [10.6618, -3.6474, 2.1656], [10.6355, -3.6245, 6.6615], [10.7875, -1.7354, 4.3324], [-0.1783, 4.9755, 0.7255], [0.8612, 4.5353, 3.3192], [10.6129, -1.0317, 7.0325], [10.6723, -3.697, 9.4525], [10.6737, -3.7005, 13.5973], [10.7123, -1.2522, 12.2129], [-0.1058, 4.9503, 8.3376], [-0.0034, 4.8918, 10.9717], [10.6334, -1.1933, 14.824], [8.4417, -0.0111, 1.7354], [8.595, 0.0978, 5.5892], [8.5505, 2.7159, 4.4039], [10.6995, 1.2451, 0.6324], [10.5572, 1.0875, 3.2957], [8.5661, 2.4513, 7.0867], [8.5303, 0.0008, 9.6085], [8.5519, 0.0056, 13.4696], [8.5393, 2.5076, 12.2292], [10.7174, 1.3064, 8.3723], [10.6521, 1.2133, 10.9888], [8.5469, 2.4183, 14.8477], [6.4585, 3.7656, 2.1609], [6.3799, 3.6699, 5.9256], [6.1581, 6.0216, 4.4499], [8.5344, 4.788, 0.728], [8.6453, 5.6891, 3.4192], [6.4876, 6.2119, 7.1079], [6.4127, 3.7034, 9.7503], [6.3968, 3.6839, 13.6135], [6.3907, 6.156, 12.276], [8.5055, 4.8758, 8.4065], [8.5543, 4.9885, 11.0206], [6.5045, 6.2216, 14.8898], [4.3545, 7.4099, 2.1609], [4.2323, 7.3896, 5.9257], [4.4915, 9.7464, 4.404], [6.2779, 8.6964, 0.7281], [7.1138, 8.3419, 3.4192], [4.2702, 9.8923, 7.0868], [4.2777, 7.4013, 9.7504], [4.2529, 7.3973, 13.6136], [4.3054, 9.8408, 12.2292], [6.3395, 8.6274, 8.4065], [6.4615, 8.6135, 11.0206], [4.232, 9.8921, 14.8477], [2.0754, 11.0157, 1.7354], [2.2464, 11.094, 5.5892], [1.7554, -0.8886, 4.3325], [4.2921, -2.4548, 0.6324], [4.0846, -2.4994, 3.2957], [2.277, -1.3915, 7.0326], [2.13, 11.0864, 9.6086], [2.1449, 11.1028, 13.4697], [2.136, -1.1952, 12.213], [4.3541, -2.47, 8.3723], [4.2409, -2.4801, 10.9888], [2.1473, -1.2929, 14.8241], [10.6065, 3.6553, 2.0688], [10.6802, 3.8466, 5.7718], [11.4144, 6.427, 4.4477], [-0.0789, 12.3977, 0.5754], [0.1086, 12.1487, 3.1654], [10.4383, 6.2203, 7.0724], [10.6844, 3.6952, 9.7065], [10.6872, 3.7189, 13.5831], [10.6959, 6.1914, 12.2483], [-0.0406, 12.407, 8.3018], [0.0199, 12.3725, 10.9437], [10.5771, 6.2341, 14.9004], [8.5572, 7.4068, 1.1853], [8.5289, 7.3904, 5.4824], [9.1374, -4.4267, 4.4476], [10.8547, -6.0645, 0.7593], [9.8758, -6.6297, 3.3234], [8.4703, -5.1687, 7.0724], [8.5595, 7.4081, 9.6091], [8.5417, 7.3978, 13.6384], [8.5741, -4.9311, 12.2483], [10.7989, -6.0968, 8.2972], [10.7199, -6.1424, 10.948], [8.5515, -5.0554, 14.9004], [-1.0868, 3.2318, 4.3627], [2.2332, 1.1909, 5.821], [0.0501, 2.4952, 9.708], [2.1428, 1.1777, 13.5503], [6.3299, -1.2514, 1.9346], [8.5426, -2.3372, 5.7771], [6.3983, -1.2255, 9.6791], [8.5459, -2.4506, 13.5077], [4.3604, 2.4696, 1.9551], [6.407, 1.2024, 5.8059], [4.2941, 2.4777, 9.71], [6.424, 1.2158, 13.5379], [2.183, 6.2409, 1.9551], [4.2763, 4.9353, 5.8662], [2.1569, 6.1794, 9.71], [4.3114, 4.9555, 13.5605], [-0.0547, 9.8071, 1.9346], [2.1089, 8.6468, 5.8058], [0.0019, 9.8533, 9.6791], [2.129, 8.6548, 13.5379], [10.5485, -1.1515, 1.8351], [0.0121, 5.038, 5.8209], [10.6764, -1.1613, 9.6753], [-0.0446, 4.9663, 13.5502], [8.4993, 2.3829, 1.8776], [10.6722, 1.4041, 5.8416], [8.5378, 2.4667, 9.683], [10.6833, 1.2529, 13.5316], [6.4798, 6.2074, 1.9128], [8.4573, 4.8973, 5.8864], [6.4102, 6.1672, 9.7163], [8.5397, 4.8909, 13.5604], [4.1774, 9.8686, 1.8776], [6.334, 8.575, 5.8864], [4.2692, 9.86, 9.683], [6.3696, 8.6496, 13.5604], [2.1411, -1.3874, 1.8351], [4.4162, -2.5581, 5.8416], [2.1967, -1.2718, 9.6754], [4.2908, -2.4728, 13.5316], [10.6968, 6.1093, 1.9158], [0.1113, 12.266, 5.777], [10.6365, 6.1278, 9.6859], [0.0148, 12.3257, 13.5078], [8.5034, -4.8894, 1.9158], [10.739, -6.1314, 5.782], [8.4892, -4.9508, 9.6859], [10.7095, -6.1485, 13.5474], [0.0872, 2.5167, 1.9431]]}}}, {"form": 2, "energy, eV": {"r²SCAN": 0.12, "PBEsol": 0.29, "RPBE": 0.36}, "in r²SCAN": {"parts": [{"part": "Al interstitial", "neighbours": {"Al": "1 at 2.47, 1 at 2.53, 1 at 2.56, 1 at 2.58, 1 at 2.61, 2 at 2.71, 1 at 2.97", "Ir": "1 at 2.54, 1 at 2.63, 1 at 2.79"}}], "dumbbell": "Al and Al share Al's site, 2.47 Å apart along about ⟨010⟩.", "other atoms far off any site, with that distance": [["Al", 1.36], ["Al", 0.95], ["Al", 0.95], ["Al", 0.88], ["Al", 0.88], ["Al", 0.86], ["Al", 0.69], ["Al", 0.63], ["Al", 0.63]], "its vibrations' entropy over form 1's, with thermal expansion, in k": -1.1, "its share of these defects at 300 °C": 0.03}}, {"form": 3, "energy, eV": {"r²SCAN": 0.16, "PBEsol": 0.34, "RPBE": 0.39}, "in r²SCAN": {"parts": [{"part": "Al interstitial", "neighbours": {"Al": "1 at 2.38, 1 at 2.51, 1 at 2.53, 1 at 2.59, 1 at 2.61, 1 at 2.69, 1 at 2.95", "Ir": "1 at 2.54, 1 at 2.61, 1 at 2.80"}}], "dumbbell": "Al and Al share Al's site, 2.38 Å apart along about ⟨010⟩.", "other atoms far off any site, with that distance": [["Al", 1.32], ["Al", 0.98], ["Al", 0.89], ["Al", 0.89], ["Al", 0.81], ["Al", 0.79], ["Al", 0.79], ["Al", 0.79], ["Al", 0.79]]}}, {"form": 4, "energy, eV": {"r²SCAN": 1.49, "PBEsol": 1.14, "RPBE": 1.5}, "in r²SCAN": {"parts": [{"part": "Al interstitial", "neighbours": {"Al": "1 at 2.42, 1 at 2.55, 3 at 2.61, 3 at 2.77", "Ir": "3 at 2.67"}}], "dumbbell": "Al and Al share Al's site, 2.42 Å apart along about ⟨001⟩.", "other atoms far off any site, with that distance": [["Al", 1.21]]}}], "hops, with energies likewise": [{"hop": 1, "from form": 1, "to form": 2, "moves": ["Al goes 0.81 Å, from off the sites to Al's site", "Al goes 0.57 Å along about ⟨001⟩", "Al goes 0.57 Å", "Al goes 0.57 Å"], "saddle, eV": {"r²SCAN": 0.14, "PBEsol": 0.12, "RPBE": 0.17}}, {"hop": 2, "from form": 3, "to form": 1, "moves": ["Al goes 0.83 Å, from Al's site to off the sites", "Al goes 0.83 Å, from Al's site to off the sites", "Al goes 0.71 Å along about ⟨001⟩", "Al goes 0.62 Å"], "saddle, eV": {"r²SCAN": 0.29, "PBEsol": 0.26, "RPBE": 0.3}}, {"hop": 3, "from form": 3, "to form": 2, "moves": ["Al goes 0.86 Å, from off the sites to Al's site", "Al goes 0.63 Å", "Al goes 0.84 Å, from Al's site to off the sites", "Al goes 0.84 Å, from Al's site to off the sites", "Al goes 0.74 Å along about ⟨001⟩, from Al's site to off the sites"], "saddle, eV": {"r²SCAN": 0.56, "PBEsol": 0.59, "RPBE": 0.71}}, {"hop": 4, "from form": 3, "to form": 2, "moves": ["Al goes 1.54 Å along about ⟨211⟩", "Al goes 1.13 Å, from off the sites to Al's site", "Al goes 1.12 Å along about ⟨001⟩, from Al's site to off the sites"], "saddle, eV": {"r²SCAN": 0.79, "PBEsol": 0.78, "RPBE": 0.9}, "r²SCAN Vineyard prefactor from form 1, THz": 130.0}, {"hop": 5, "from form": 4, "to form": 2, "moves": ["Al goes 2.29 Å, from Al's site to off the sites", "Al goes 1.53 Å", "Al goes 1.38 Å along about ⟨120⟩, from Al's site to off the sites", "Al goes 1.1 Å along about ⟨120⟩, from Al's site to off the sites"], "saddle, eV": {"r²SCAN": 1.52, "PBEsol": 1.26, "RPBE": 1.57}, "r²SCAN Vineyard prefactor from form 1, THz": 410000.0}], "directions": {"in the basal plane": {"the hops in one period of r²SCAN's route, each in some orientation and sense": [4, 3, 4, 3], "limiting hop": {"r²SCAN": 4, "PBEsol": 4, "RPBE": 4}, "migration barrier, eV": {"r²SCAN": 0.79, "PBEsol": 0.78, "RPBE": 0.9, "spread": "0.12 eV, or 15% of their mean size"}, "form 1 isn't on this route, whose barrier from its own lowest form is, in eV": {"r²SCAN": 0.67, "PBEsol": 0.49, "RPBE": 0.54}, "r²SCAN migration volume": -5.0, "rates": {"r²SCAN unstable mode, i THz": 3.0, "r²SCAN Vineyard prefactor from form 1, in the fixed cell, THz": 130.0, "prefactor with thermal expansion, as used, THz": 23.0, "log10 of the passages over one such saddle each way, per second, over the number of defects in the lowest form": {"100 °C": {"r²SCAN": 2.7, "PBEsol": 2.9, "RPBE": 1.2, "spread": 1.7}, "300 °C": {"r²SCAN": 6.4, "PBEsol": 6.5, "RPBE": 5.4, "spread": 1.1}, "400 °C": {"r²SCAN": 7.4, "PBEsol": 7.5, "RPBE": 6.6, "spread": 0.9}}}, "log10 of the defect's own diffusion coefficient at 300 °C, in cm²/s": {"r²SCAN": -9.0, "PBEsol": -8.8, "RPBE": -9.9}, "limiting saddle, in r²SCAN": {"moving atoms": [{"element": "Al", "off the straight line": 0.25, "neighbours": {"Al": "1 at 2.51, 1 at 2.57, 2 at 2.63, 1 at 2.71, 1 at 2.79, 1 at 2.97, 1 at 3.10", "Ir": "1 at 2.64, 1 at 2.71"}}, {"element": "Al", "off the straight line": 0.02, "neighbours": {"Ir": "1 at 2.54, 1 at 2.58, 1 at 2.61", "Al": "3 at 2.64, 1 at 2.72, 1 at 2.90, 1 at 2.96, 1 at 3.01, 1 at 3.05, 1 at 3.13"}}, {"element": "Al", "off the straight line": 0.0, "neighbours": {"Ir": "1 at 2.53, 2 at 2.59", "Al": "1 at 2.57, 1 at 2.65, 1 at 2.67, 1 at 2.70, 1 at 2.88, 1 at 3.08, 1 at 3.15, 2 at 3.19"}}], "structure": {"elements, in order": "Al145Ir48", "positions": [[0.0561, -0.0167, 1.4547], [0.0377, -0.0869, 6.3915], [-0.3193, 0.6759, 3.8995], [2.2442, 1.2134, 0.6037], [2.1452, 1.3629, 3.2521], [0.1537, 2.4667, 7.0224], [-0.0284, -0.006, 9.3977], [0.0012, -0.0129, 13.7594], [-0.0346, 2.4248, 12.255], [2.1421, 1.1591, 8.3474], [2.0638, 1.2273, 10.9675], [0.0603, 2.4363, 14.901], [6.3291, -3.7378, 2.0333], [6.4707, -3.7762, 5.7161], [6.3432, -1.2469, 4.5062], [8.6036, -2.5606, 0.5941], [8.3971, -2.3501, 3.1791], [6.4913, -1.2459, 7.1214], [6.4002, -3.6932, 9.7066], [6.4291, -3.6976, 13.5473], [6.3961, -1.253, 12.231], [8.5965, -2.5351, 8.3185], [8.5723, -2.4897, 10.9613], [6.4458, -1.2353, 14.8773], [4.3098, 0.0286, 2.0264], [4.3133, -0.0525, 5.8443], [4.3332, 2.4101, 4.4961], [6.3766, 1.2615, 0.6232], [6.5226, 1.2286, 3.2624], [4.209, 2.4785, 7.1181], [4.2696, 0.0077, 9.7199], [4.2731, -0.0134, 13.6021], [4.2573, 2.4216, 12.2256], [6.372, 1.2412, 8.3556], [6.4359, 1.2221, 10.9972], [4.2754, 2.5253, 14.8594], [2.1937, 3.7426, 1.8295], [2.0856, 3.6389, 5.6019], [2.1787, 6.2489, 4.5126], [4.3383, 5.0184, 0.6217], [4.2335, 4.889, 3.2358], [2.0541, 6.0916, 7.1291], [2.1481, 3.7006, 9.6211], [2.1173, 3.6991, 13.5038], [2.1345, 6.1791, 12.2304], [4.2912, 4.9577, 8.3559], [4.2713, 4.9161, 11.0067], [2.1022, 6.134, 14.8772], [0.0072, 7.4396, 1.8735], [-0.0671, 7.4462, 5.6928], [-0.1085, 9.9432, 4.4567], [2.1831, 8.6137, 0.6107], [2.0796, 8.7351, 3.25], [0.0711, 9.8699, 7.1001], [0.0143, 7.3895, 9.6651], [-0.0068, 7.4082, 13.5127], [-0.0407, 9.9144, 12.2158], [2.1652, 8.6, 8.3496], [2.1086, 8.6604, 10.9903], [0.029, 9.8214, 14.8424], [10.6903, -3.6793, 2.2368], [10.6605, -3.653, 6.6732], [10.6844, -1.8777, 4.4215], [-0.1062, 4.8937, 0.6036], [0.191, 5.0563, 3.1822], [10.6425, -1.0362, 7.056], [10.6708, -3.6851, 9.4634], [10.6793, -3.6851, 13.6206], [10.6905, -1.2698, 12.2241], [-0.0971, 4.9153, 8.3317], [-0.0069, 4.8849, 10.9632], [10.6581, -1.1622, 14.8585], [8.5448, -0.0405, 1.802], [8.5836, 0.063, 5.6199], [8.6132, 2.6992, 4.4186], [10.6841, 1.3088, 0.6482], [10.6235, 1.0451, 3.3266], [8.5206, 2.42, 7.0937], [8.5309, -0.0103, 9.6228], [8.5426, 0.0117, 13.4872], [8.5619, 2.5075, 12.2306], [10.7004, 1.3126, 8.3857], [10.6656, 1.1888, 11.0015], [8.5268, 2.4235, 14.8422], [6.4769, 3.7234, 2.0408], [6.3957, 3.6947, 5.8473], [6.1989, 6.1471, 4.5615], [8.5978, 4.7734, 0.7149], [8.5047, 5.6888, 3.3594], [6.5063, 6.2049, 7.1624], [6.4092, 3.699, 9.7188], [6.3848, 3.7, 13.5575], [6.4122, 6.1869, 12.3009], [8.5308, 4.8525, 8.4165], [8.5462, 4.9878, 11.0401], [6.5045, 6.1988, 14.9384], [4.2911, 7.4788, 2.1155], [4.1943, 7.3573, 5.9558], [4.4244, 9.7162, 4.4066], [6.2514, 8.7014, 0.7263], [7.0765, 8.391, 3.4198], [4.2693, 9.8929, 7.0892], [4.2727, 7.4013, 9.7489], [4.259, 7.3842, 13.6165], [4.2904, 9.8315, 12.229], [6.3367, 8.6353, 8.4156], [6.4511, 8.6256, 11.0272], [4.2499, 9.9191, 14.8418], [2.059, 11.1466, 1.8439], [2.2154, 11.068, 5.6494], [2.0064, -1.0715, 4.4989], [4.2834, -2.4238, 0.6368], [4.1613, -2.5018, 3.2888], [2.2281, -1.3674, 7.1331], [2.1173, 11.1005, 9.6288], [2.1508, 11.0951, 13.4981], [2.1144, -1.1888, 12.2622], [4.343, -2.4743, 8.3813], [4.2273, -2.4774, 11.0053], [2.094, -1.2816, 14.9035], [10.6114, 3.6693, 2.1789], [10.686, 3.7621, 5.9757], [10.8366, 6.0619, 4.6273], [-0.1633, 12.239, 0.5733], [0.0527, 12.481, 3.1958], [10.4719, 6.2956, 7.2166], [10.682, 3.684, 9.7636], [10.6829, 3.7294, 13.6258], [10.6853, 6.2104, 12.3137], [-0.0671, 12.3492, 8.3146], [0.0071, 12.4182, 10.9691], [10.5878, 6.2945, 14.9635], [8.506, 7.3968, 1.1061], [8.4949, 7.4325, 5.5057], [9.2797, -4.4141, 4.4392], [10.7417, -5.9655, 0.7462], [9.7614, -6.6774, 3.3251], [8.4152, -5.0913, 7.039], [8.5522, 7.4002, 9.6306], [8.5364, 7.3979, 13.793], [8.5931, -4.9707, 12.2601], [10.7154, -6.0015, 8.2948], [10.7156, -6.174, 10.9457], [8.4995, -5.0199, 14.8984], [-0.8775, 3.0727, 4.402], [2.2447, 1.1784, 5.8302], [0.0431, 2.4688, 9.6973], [2.1646, 1.2444, 13.5343], [6.4023, -1.2481, 1.937], [8.5157, -2.3939, 5.7952], [6.3915, -1.2276, 9.6847], [8.5507, -2.4424, 13.532], [4.3316, 2.4999, 1.9247], [6.4113, 1.2279, 5.81], [4.291, 2.4711, 9.6809], [6.4009, 1.2277, 13.5501], [2.1694, 6.2188, 1.9364], [4.2218, 4.8853, 5.7997], [2.1553, 6.171, 9.682], [4.2422, 4.9218, 13.5566], [-0.0405, 9.8918, 1.9035], [2.1019, 8.6162, 5.8016], [0.002, 9.8509, 9.6779], [2.128, 8.6294, 13.5403], [10.7033, -1.1944, 1.8997], [0.0255, 5.002, 5.8059], [10.6793, -1.1665, 9.6843], [-0.0045, 4.9522, 13.5391], [8.5319, 2.3712, 1.8849], [10.6666, 1.3535, 5.854], [8.5346, 2.4568, 9.6827], [10.6786, 1.2486, 13.5496], [6.3603, 6.1776, 1.9734], [8.5206, 4.9322, 5.8719], [6.4056, 6.1627, 9.7248], [8.5209, 4.8703, 13.5729], [4.1419, 9.9286, 1.8768], [6.2825, 8.5594, 5.8945], [4.2552, 9.8683, 9.6826], [6.3471, 8.6561, 13.5665], [2.2305, -1.2237, 1.9304], [4.3535, -2.5136, 5.8338], [2.1653, -1.2495, 9.7023], [4.2905, -2.4737, 13.5461], [10.6793, 6.1265, 1.9815], [0.078, 12.2409, 5.7843], [10.641, 6.1224, 9.7401], [0.0273, 12.2999, 13.5284], [8.5007, -4.8845, 1.9252], [10.7223, -6.1645, 5.7668], [8.4862, -4.9571, 9.6918], [10.71, -6.1207, 13.5472], [0.1086, 2.5224, 1.9654]]}}}, "along c": {"the hops in one period of r²SCAN's route, each in some orientation and sense": [5, 3, 4, 5, 5, 3, 4, 5], "limiting hop": {"r²SCAN": 5, "PBEsol": 5, "RPBE": 5}, "migration barrier, eV": {"r²SCAN": 1.52, "PBEsol": 1.26, "RPBE": 1.57, "spread": "0.31 eV, or 21% of their mean size"}, "form 1 isn't on this route, whose barrier from its own lowest form is, in eV": {"r²SCAN": 1.4, "PBEsol": 0.97, "RPBE": 1.21}, "r²SCAN migration volume": -9.5, "rates": {"r²SCAN unstable mode, i THz": 4.3, "r²SCAN Vineyard prefactor from form 1, in the fixed cell, THz": 410000.0, "doubt": "This prefactor is over a hundred times our hops' median. Higher saddles tend to have larger ones, as they soften more of the vibrations. We haven't tested whether the harmonic approximation holds there, so these rates may be far off.", "prefactor with thermal expansion, as used, THz": 14000.0, "log10 of the passages over one such saddle each way, per second, over the number of defects in the lowest form": {"100 °C": {"r²SCAN": -4.3, "PBEsol": -0.8, "RPBE": -5.0, "spread": 4.2}, "300 °C": {"r²SCAN": 2.8, "PBEsol": 5.1, "RPBE": 2.4, "spread": 2.7}, "400 °C": {"r²SCAN": 4.8, "PBEsol": 6.7, "RPBE": 4.4, "spread": 2.3}}}, "log10 of the defect's own diffusion coefficient at 300 °C, in cm²/s": {"r²SCAN": -12.6, "PBEsol": -10.3, "RPBE": -13.0}, "limiting saddle, in r²SCAN": {"moving atoms": [{"element": "Al", "off the straight line": 0.3, "neighbours": {"Ir": "1 at 2.61, 1 at 2.62, 1 at 2.67", "Al": "1 at 2.61, 1 at 2.70, 1 at 2.72, 1 at 2.74, 1 at 2.78, 1 at 2.91, 1 at 2.97, 1 at 3.11"}, "Bader charge": 1.76, "Bader volume": 7.5}, {"element": "Al", "off the straight line": 0.02, "neighbours": {"Al": "1 at 2.43, 1 at 2.55, 1 at 2.63, 2 at 2.67, 1 at 2.72, 1 at 2.75, 1 at 2.87", "Ir": "1 at 2.61, 1 at 2.66, 1 at 2.82"}, "Bader charge": 0.67, "Bader volume": 11.0}, {"element": "Al", "off the straight line": 0.08, "neighbours": {"Ir": "1 at 2.57, 1 at 2.71, 1 at 2.83, 1 at 2.96", "Al": "1 at 2.61, 3 at 2.70, 3 at 2.74, 1 at 2.81"}, "Bader charge": 1.9, "Bader volume": 6.3}, {"element": "Al", "off the straight line": 0.06, "neighbours": {"Ir": "1 at 2.59, 1 at 2.74, 1 at 2.77, 1 at 2.81", "Al": "1 at 2.66, 1 at 2.68, 2 at 2.72, 1 at 2.73, 2 at 2.77"}, "Bader charge": 1.94, "Bader volume": 6.3}], "structure": {"elements, in order": "Al145Ir48", "positions": [[-0.0021, 0.0156, 5.7058], [0.17, 2.4349, 4.4466], [2.17, 1.3839, 0.6226], [2.6875, 0.9898, 3.3205], [-0.0394, 2.4413, 7.0934], [-0.0008, 0.0016, 9.6871], [-0.0064, -0.014, 13.6717], [0.0223, 2.4328, 12.243], [2.1055, 1.268, 8.3847], [2.1479, 1.2098, 10.9978], [-0.0544, 2.4188, 14.8532], [6.357, -3.6967, 1.99], [6.4107, -3.6969, 5.8617], [6.4966, -1.2707, 4.5162], [8.5057, -2.4233, 0.6269], [8.563, -2.4915, 3.2482], [6.328, -1.1915, 7.1311], [6.3901, -3.6915, 9.6881], [6.4063, -3.698, 13.5232], [6.3589, -1.1912, 12.2769], [8.5073, -2.4423, 8.3628], [8.5152, -2.4724, 11.0107], [6.3707, -1.2382, 14.9146], [4.2918, -0.019, 1.3371], [4.2733, 0.0003, 5.5471], [4.3235, 2.6109, 4.547], [6.5175, 1.2773, 0.6183], [6.1484, 1.0914, 3.2523], [4.2762, 2.3635, 7.1473], [4.27, 0.0049, 9.6463], [4.2744, -0.0038, 13.8842], [4.2519, 2.4058, 12.2714], [6.4562, 1.2519, 8.371], [6.3891, 1.2381, 11.0033], [4.3321, 2.4542, 14.8923], [2.0932, 3.6327, 2.1084], [2.1515, 3.7295, 5.8828], [2.1049, 6.133, 4.4971], [4.2355, 4.8754, 0.6317], [4.2852, 4.9818, 3.2468], [2.1699, 6.2002, 7.1322], [2.1396, 3.6929, 9.7212], [2.1393, 3.7051, 13.6096], [2.1319, 6.1288, 12.2401], [4.2704, 4.889, 8.3653], [4.2911, 4.9145, 11.0134], [2.1419, 6.1868, 14.8817], [0.0055, 7.3764, 1.9303], [-0.0022, 7.3965, 5.8377], [0.0488, 9.829, 4.5057], [2.1258, 8.6686, 0.6219], [2.1737, 8.5862, 3.2559], [-0.0471, 9.8849, 7.1307], [0.0007, 7.3807, 9.6761], [-0.001, 7.3849, 13.5191], [0.0292, 9.8835, 12.2248], [2.1168, 8.6578, 8.3624], [2.1393, 8.5973, 10.9981], [-0.0304, 9.797, 14.845], [10.6466, -3.6786, 1.8799], [10.6958, -3.7034, 5.719], [10.6604, -1.1886, 4.4951], [0.0438, 4.8819, 0.6177], [-0.0606, 4.9199, 3.2578], [10.6895, -1.2798, 7.1288], [10.6636, -3.699, 9.6519], [10.6739, -3.6892, 13.5249], [10.6531, -1.2233, 12.2382], [0.0312, 4.9103, 8.3608], [-0.0286, 4.9168, 11.002], [10.6996, -1.2607, 14.8812], [8.5419, 0.0347, 2.0315], [8.5501, 0.001, 5.8699], [8.4444, 2.4043, 4.4509], [10.6588, 1.2007, 0.6238], [10.6977, 1.2871, 3.2569], [8.5861, 2.4911, 7.109], [8.5442, 0.0001, 9.7154], [8.5422, -0.0088, 13.5954], [8.5341, 2.4407, 12.2295], [10.6714, 1.2018, 8.365], [10.7006, 1.2457, 10.9999], [8.5783, 2.5048, 14.8524], [6.4464, 3.6956, 1.9957], [6.4192, 3.71, 5.8892], [6.4497, 6.1438, 4.496], [8.5377, 4.9685, 0.6199], [8.6121, 4.9112, 3.2672], [6.3702, 6.1936, 7.133], [6.423, 3.7035, 9.6892], [6.4065, 3.7079, 13.5338], [6.4295, 6.1685, 12.241], [8.5402, 4.9554, 8.362], [8.5722, 4.9245, 11.0022], [6.3693, 6.1581, 14.8833], [4.2655, 7.3634, 1.8686], [4.2741, 7.4234, 5.721], [4.2586, 10.002, 4.4418], [6.4285, 8.6326, 0.6267], [6.3492, 8.616, 3.2593], [4.2781, 9.8268, 7.1043], [4.271, 7.3864, 9.6519], [4.2674, 7.3923, 13.5157], [4.246, 9.8861, 12.2264], [6.4271, 8.6528, 8.3656], [6.3829, 8.6325, 11.0002], [4.2886, 9.8097, 14.8462], [2.1662, 11.1044, 2.0646], [2.1401, 11.0794, 5.8799], [2.028, -1.3371, 4.5277], [4.231, -2.5795, 0.5995], [4.2678, -2.1226, 3.2481], [2.1751, -1.1583, 7.1249], [2.131, 11.094, 9.7129], [2.1358, 11.0955, 13.6154], [2.1582, -1.212, 12.2922], [4.2458, -2.4997, 8.3623], [4.2645, -2.4413, 11.0009], [2.1271, -1.1635, 14.9213], [10.7079, 3.729, 1.8582], [10.6594, 3.6931, 5.7145], [10.721, 6.2543, 4.482], [0.0837, 12.1767, 0.582], [-0.061, 12.2398, 3.2593], [10.7109, 6.1468, 7.1097], [10.6951, 3.7012, 9.6528], [10.6696, 3.6862, 13.5171], [10.6958, 6.1993, 12.25], [0.0354, 12.3406, 8.3689], [0.0048, 12.3462, 10.9952], [10.7318, 6.1465, 14.8811], [8.554, 7.3986, 2.0009], [8.5268, 7.3917, 5.8419], [8.4822, -4.9429, 4.5077], [10.5244, -6.1176, 0.5929], [10.6285, -6.0499, 3.2829], [8.5832, -4.9117, 7.1323], [8.542, 7.4043, 9.7051], [8.5307, 7.3912, 13.6012], [8.5418, -4.9589, 12.2284], [10.671, -6.1884, 8.3745], [10.6815, -6.1457, 10.987], [8.4972, -4.8779, 14.8508], [0.1266, 0.0948, 3.1573], [-0.0339, -0.008, 0.7382], [-0.0931, 2.4298, 1.8973], [2.1871, 1.2929, 5.8769], [-0.0056, 2.4654, 9.6764], [2.1611, 1.2766, 13.5018], [6.4456, -1.2437, 1.962], [8.5488, -2.4622, 5.8073], [6.3981, -1.2223, 9.6923], [8.5383, -2.4649, 13.5595], [4.3016, 2.5127, 1.9553], [6.4284, 1.2448, 5.8179], [4.2848, 2.4662, 9.6981], [6.449, 1.2589, 13.5477], [2.1282, 6.1168, 1.9463], [4.2919, 4.9645, 5.811], [2.1379, 6.1527, 9.6854], [4.2763, 4.942, 13.5642], [0.0177, 9.8398, 1.9336], [2.1319, 8.6143, 5.8108], [0.0041, 9.8455, 9.6787], [2.1326, 8.6151, 13.5536], [10.6695, -1.2226, 1.9439], [0.0022, 4.9459, 5.8127], [10.6741, -1.2379, 9.6827], [-0.0023, 4.9348, 13.5524], [8.6022, 2.5037, 1.9091], [10.6831, 1.2248, 5.8121], [8.559, 2.4674, 9.6767], [10.6804, 1.2144, 13.5533], [6.4244, 6.1647, 1.9451], [8.5388, 4.934, 5.8149], [6.4127, 6.1679, 9.6863], [8.539, 4.9287, 13.5529], [4.2577, 9.809, 1.9021], [6.4018, 8.639, 5.8142], [4.2633, 9.8567, 9.673], [6.3944, 8.6285, 13.554], [2.0429, -1.2135, 1.9606], [4.2765, -2.481, 5.8126], [2.1365, -1.2298, 9.692], [4.2786, -2.51, 13.538], [10.7376, 6.2127, 1.9417], [-0.0074, 12.2584, 5.852], [10.6826, 6.1706, 9.6808], [-0.0129, 12.2487, 13.5035], [8.4971, -4.9173, 1.936], [10.5995, -6.1393, 5.8656], [8.5226, -4.9254, 9.6816], [10.6042, -6.1271, 13.4994]]}}}}, "in a cell of 144 sites, which isn't used": {"migration barrier, eV": {"in the basal plane": {"r²SCAN": 0.45, "PBEsol": 0.33, "RPBE": 0.39}, "along c": {"r²SCAN": 0.84, "PBEsol": 0.62, "RPBE": 0.8}}}, "for reference, copper's vacancy, calculated alike": {"migration barrier, eV": {"r²SCAN": 0.81, "PBEsol": 0.82, "RPBE": 0.69}}, "doubts": ["No wider cell was run, for its cost.", "Some of these results are doubtful; see the notes after them."], "notes_on_the_results": {"doubts": ["Its lowest form, or one on its route, disturbs atoms half a cell apart, and so feels its own image. A larger cell could change its energies by more than in our tests. ", "From r²SCAN with 144 sites to r²SCAN with the 192 that are used, its barrier in the basal plane goes from 0.45 to 0.79 eV and its barrier along c goes from 0.84 to 1.52 eV. That may come from the cell, or from a form or route that one search missed.", "The search found other magnetic states, lower by up to 0.05 eV in r²SCAN. Their energies are used, but their structures weren't relaxed again. r²SCAN tends to overstate metals' magnetism.", "The crystal distorts easily: one vacancy or antisite can shift half of the bulk cell's atoms by about 0.07 Å or more, so its defects' energies and entropies may depend on the cell more than most crystals' do.", "In r²SCAN, PBEsol and RPBE one defect would take over 5% of the sites (stoichiometric) at some temperature up to 400 °C, so the dilute model gives no values there."]}, "run_times": ["r²SCAN relaxation of the crystal, and its stresses in each functional, in our DFT code (8 atoms): 67 s on 16 vCPUs (AMD EPYC).", "r²SCAN relaxation in our DFT code (144 atoms): 7 s on one H200.", "r²SCAN single point, with a search for lower electronic states, in our DFT code (144 atoms): 22 s on one H200.", "PBEsol single point, with a search for lower electronic states, in our DFT code (144 atoms): 13 s on one H200.", "RPBE single point, with a search for lower electronic states, in our DFT code (144 atoms): 13 s on one H200.", "r²SCAN vibrations in our DFT code, 2 runs (144 atoms): 16 s each on one H200.", "search for forms and paths on a learned potential, 2 runs (145 to 193 atoms): 3,650 to 10,470 s each on 16 vCPUs (AMD EPYC, Intel Xeon).", "r²SCAN single points on proposed structures in our DFT code, 10 runs (145 to 193 atoms): 11 to 28 s each on one H100.", "r²SCAN relaxation in our DFT code, 17 runs (145 to 193 atoms): 11 to 21 s each on one H100.", "r²SCAN relaxation in our DFT code, 2 runs (145 atoms): 87 to 307 s each on 16 vCPUs (AMD EPYC).", "r²SCAN climbing-image elastic band in our DFT code, 21 runs (145 to 193 atoms): 31 to 100 s each on one H100.", "r²SCAN single point, with a search for lower electronic states, in our DFT code, 18 runs (145 to 193 atoms): 24 to 97 s each on one H100.", "PBEsol single point, with a search for lower electronic states, in our DFT code, 18 runs (145 to 193 atoms): 14 to 42 s each on one H100.", "RPBE single point, with a search for lower electronic states, in our DFT code, 18 runs (145 to 193 atoms): 14 to 30 s each on one H100.", "r²SCAN single point, with a search for lower electronic states, in our DFT code (145 atoms): 794 s on 16 vCPUs (Intel Xeon).", "PBEsol single point, with a search for lower electronic states, in our DFT code (145 atoms): 425 s on 16 vCPUs (Intel Xeon).", "RPBE single point, with a search for lower electronic states, in our DFT code (145 atoms): 283 s on 16 vCPUs (Intel Xeon).", "r²SCAN vibrations, for some of the atoms, in our DFT code, 39 runs (145 to 193 atoms): 159 to 261 s each on one H100.", "r²SCAN vibrations in our DFT code, 2 runs (192 atoms): 22 to 24 s each on one H100.", "r²SCAN vibrations, for some of the atoms, in our DFT code, 20 runs (193 atoms): 5,665 to 18,257 s each on 16 vCPUs (AMD EPYC, AMD EPYC 9755, AMD EPYC 9R45, Intel Xeon, Intel Xeon 6975P-C, Intel Xeon Platinum 8488C).", "search for forms and paths on a learned potential (193 atoms): 3,982 s on 32 vCPUs (AMD EPYC)."]}